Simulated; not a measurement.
{"series": "Selective deposition: Mo(CO)₆ [hexacarbonylmolybdenum] on a layer of NMe₃ [trimethylamine] on each surface", "what_changes": "the surface", "about": "These values are gathered from the members' own records, and the series may have further members that aren't given here. A pair of members is compared in the methods that have both. The methods disagree on it if two put it in opposite orders, each by more than any stated margin, and it's otherwise too close to tell if one is within that margin. Signs are counted likewise. A percentage is null where the mean size is within the margin. Agreement between methods doesn't show that they're right.", "quantities": [{"quantity": "the whole precursor's adsorption energy on the full layer, in eV", "methods_and_checks": ["Plane-wave PAW DFT on slabs in the DFT code. Learned potentials proposed the structures, r²SCAN+rVV10 converged them, and any other method is a single point on those. Energies have no zero-point terms. Each member has the fastest of its searched reactions, by transition-state theory at 250 °C and 10 Pa, so the sort can change along the series. A product can fall back until its by-product leaves, or until a further step uses it up, which is assumed to take a second. An H atom that splits off an arriving molecule on a metal is assumed not to return. The layer is one packing in a small periodic cell, on an ideal slab, and a missing molecule repeats in every cell. A real layer has a range of gaps, and boundaries and dirt, and can spread aside to make room. A co-reactant can also change it, as by hydrolysing a silane's remaining ligands. So these numbers don't say whether a real film grows. No barrier in a layer has been checked against a measurement. Forty cases on layers were searched again, from another seed and with twice the effort. In r²SCAN+rVV10, 76 bound states moved by 0.06 eV on average (5% of the binding), and three were lower by 0.2 to 0.9 eV. 126 reactions' tops moved by 0.15 eV (13% of their mean distance from the gas's level): 12 were lower by 0.2 to 1.3 eV, and 14 higher by 0.2 to 1.0. So the fastest rate at 250 °C moved over a hundredfold on 17 of 75 faces. Both searches share their potentials and their rules for sites, and can miss the same path. These are calculated steps on ideal slabs, and no forecast of whether or where a film grows, even where the methods agree. A rule that we built on such steps called 22 of 50 published cases of selective deposition rightly (44%), where always saying “no selectivity” gets 25."], "members": [{"member": "bare Mo(110)", "note": "It binds more strongly beyond a barrier to its entry.", "r²SCAN+rVV10": -0.51, "rev-vdW-DF2": -0.44, "optB88-vdW": -0.67}, {"member": "bare W(110)", "r²SCAN+rVV10": -0.5, "rev-vdW-DF2": -0.4, "optB88-vdW": -0.58}], "agreement": {"margin": 0.1, "all methods": {"on_each_member's_sign": {"agree": 2, "disagree": 0}, "on_each_pair's_order": {"agree": 0, "disagree": 0, "too_close_to_tell": 1}}, "rev-vdW-DF2 against r²SCAN+rVV10": {"on_each_member's_sign": {"agree": 2, "disagree": 0}, "on_each_pair's_order": {"agree": 0, "disagree": 0, "too_close_to_tell": 1}, "mean_difference": 0.085, "mean_absolute_difference_as_percent_of_the_mean_size": 16.8, "mean_absolute_difference_in_changes_between_members_as_percent_of_their_mean_size": null}, "optB88-vdW against r²SCAN+rVV10": {"on_each_member's_sign": {"agree": 2, "disagree": 0}, "on_each_pair's_order": {"agree": 0, "disagree": 0, "too_close_to_tell": 1}, "mean_difference": -0.12, "mean_absolute_difference_as_percent_of_the_mean_size": 23.8, "mean_absolute_difference_in_changes_between_members_as_percent_of_their_mean_size": null}}}, {"quantity": "the whole precursor's adsorption energy on the layer with one molecule missing, in eV", "methods_and_checks": ["Plane-wave PAW DFT on slabs in the DFT code. Learned potentials proposed the structures, r²SCAN+rVV10 converged them, and any other method is a single point on those. Energies have no zero-point terms. Each member has the fastest of its searched reactions, by transition-state theory at 250 °C and 10 Pa, so the sort can change along the series. A product can fall back until its by-product leaves, or until a further step uses it up, which is assumed to take a second. An H atom that splits off an arriving molecule on a metal is assumed not to return. The layer is one packing in a small periodic cell, on an ideal slab, and a missing molecule repeats in every cell. A real layer has a range of gaps, and boundaries and dirt, and can spread aside to make room. A co-reactant can also change it, as by hydrolysing a silane's remaining ligands. So these numbers don't say whether a real film grows. No barrier in a layer has been checked against a measurement. Forty cases on layers were searched again, from another seed and with twice the effort. In r²SCAN+rVV10, 76 bound states moved by 0.06 eV on average (5% of the binding), and three were lower by 0.2 to 0.9 eV. 126 reactions' tops moved by 0.15 eV (13% of their mean distance from the gas's level): 12 were lower by 0.2 to 1.3 eV, and 14 higher by 0.2 to 1.0. So the fastest rate at 250 °C moved over a hundredfold on 17 of 75 faces. Both searches share their potentials and their rules for sites, and can miss the same path. These are calculated steps on ideal slabs, and no forecast of whether or where a film grows, even where the methods agree. A rule that we built on such steps called 22 of 50 published cases of selective deposition rightly (44%), where always saying “no selectivity” gets 25."], "members": [{"member": "bare Mo(110)", "r²SCAN+rVV10": -0.68, "rev-vdW-DF2": -0.55, "optB88-vdW": -0.79}, {"member": "bare W(110)", "r²SCAN+rVV10": -0.65, "rev-vdW-DF2": -0.48, "optB88-vdW": -0.7}], "agreement": {"margin": 0.1, "all methods": {"on_each_member's_sign": {"agree": 2, "disagree": 0}, "on_each_pair's_order": {"agree": 0, "disagree": 0, "too_close_to_tell": 1}}, "rev-vdW-DF2 against r²SCAN+rVV10": {"on_each_member's_sign": {"agree": 2, "disagree": 0}, "on_each_pair's_order": {"agree": 0, "disagree": 0, "too_close_to_tell": 1}, "mean_difference": 0.15, "mean_absolute_difference_as_percent_of_the_mean_size": 22.6, "mean_absolute_difference_in_changes_between_members_as_percent_of_their_mean_size": null}, "optB88-vdW against r²SCAN+rVV10": {"on_each_member's_sign": {"agree": 2, "disagree": 0}, "on_each_pair's_order": {"agree": 0, "disagree": 0, "too_close_to_tell": 1}, "mean_difference": -0.08, "mean_absolute_difference_as_percent_of_the_mean_size": 12.0, "mean_absolute_difference_in_changes_between_members_as_percent_of_their_mean_size": null}}}]}